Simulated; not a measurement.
{"property": "nucleation of a metal on a surface: a small cluster, flat against heaped", "metal": "Mn", "atoms": 6, "substrate": "α-cristobalite SiO₂(101) with 4.9 F per nm²", "series": ["Mn clusters on α-cristobalite SiO₂(101) with 4.9 F per nm², by the number of atoms", "Clusters of 6 atoms on α-cristobalite SiO₂(101) with 4.9 F per nm², by the metal", "Clusters of 6 Mn atoms, by the substrate"], "slab": "The slab was cut from the bulk crystal, with two sheets of tetrahedra. Its lowest layers are held at the bulk's places, and their cut bonds are capped with H. Its top was annealed with the learned potential PET-MAD-S 1.6, and r²SCAN+rVV10 then chose among several forms. Its cell has 104 atoms.", "method": "Plane-wave PAW DFT, with a dipole correction, a 2×2 k-mesh and 0.03 eV of Gaussian smearing, from which the energies are extrapolated to none. r²SCAN+rVV10 (cutoff 570 eV) chose the structures. PBEsol (510 eV) and rev-vdW-DF2 (510 eV) relaxed those again wherever they give a value, with no wider search. All are on r²SCAN+rVV10's lattice. HSE06+D3(BJ) (510 eV) gives single points on r²SCAN+rVV10's structures. In the DFT code each final energy had a search for lower electronic states with collinear spins, which doesn't try every magnetic order. There is no spin–orbit, zero-point or thermal term, and no vibrations were calculated. The free atom is in each method's lowest state, which needn't be the real atom's.", "search": "The learned potentials PET-MAD-S v1.6.0 and PET-OMat-S v1.0.0 (with D3) and a third one relaxed 530 random, grown and altered starts, and any that split or came within 4.3 Å of its periodic image was dropped. r²SCAN+rVV10 at 450 eV on a 1×1 k-mesh shifted off Γ began to relax 24 of their low structures, and went on with 11, of which 4 had the full settings. A potential also chose some of the relaxations' steps, but every structure here ends on DFT's own forces (at most 0.06 eV/Å, or 0.08 in the other relaxed methods).", "definitions": "A cluster is heaped if an atom sits on top of others, or stands over 1.2 Å above one and clearly further from the slab, so an upright one counts. Any other is called flat, and can be tilted, puckered or even three-dimensional. Either may be a saddle. One under which a bond of the slab has parted counts apart, as reacted. Reactions, alloying and defects weren't searched for. But for their difference, the energies are of the lower of flat and heaped, and a positive binding is a gain.", "known_errors": "This method missed our own marks against measurements. In r²SCAN+rVV10, dimers' binding on metals had a median error of 47% (0.09 eV; always guessing the measured median gives 34%), too strong in 6 of 14, with the right sign in 10 of 11 changes over 0.1 eV. Lone atoms' binding, nearly all on metals, had a median error of 26% (0.53 eV; always guessing the measured median gives 15%), too strong in 21 of 26, with the right sign in 48 of 62 changes over 0.1 eV. Whether the flat cluster of six is the lower gave the observed wetting in 50 of 59 pairs, and wrongly said 'wets' in 9 and 'does not wet' in 0, while guessing that metals alone are wetted gets 50. No nitride, silica or passivated face was among these. A search of twice the effort from another seed, on 25 random pairs of this sort, ended over 0.1 eV lower for 8 of 129 structures and as much higher for 1 (by at most 1.2 eV, or 11% of that one's binding against free atoms). It found 6 forms that the first hadn't, and missed 3. With a denser mesh (and a metal one layer thicker) or a wider sheet, the binding per atom of 12 clusters of four against free atoms moved by at most 0.09 eV (2%). Heaped less flat moved by at most 0.11 eV (10% of its mean size), but for one case whose new search missed the lowest heap, by 2.0 eV.", "doubts": ["Some of these results are doubtful; see the notes after them."], "energies_eV": {"binding per atom, against lone adatoms": {"r²SCAN+rVV10": 1.33, "PBEsol": 2.02, "rev-vdW-DF2": 1.54, "HSE06+D3(BJ)": 0.65}, "binding of the last atom, against a lone adatom": {"r²SCAN+rVV10": 1.52, "PBEsol": 3.02, "rev-vdW-DF2": 2.34}, "binding per atom, against free atoms": {"r²SCAN+rVV10": 1.48, "PBEsol": 2.08, "rev-vdW-DF2": 1.68, "HSE06+D3(BJ)": 0.96}, "binding against two clusters, of 4 and 2 atoms": {"r²SCAN+rVV10": 2.73, "PBEsol": 4.68, "rev-vdW-DF2": 4.06, "HSE06+D3(BJ)": 1.71}, "binding against two clusters, of 3 and 3 atoms": {"r²SCAN+rVV10": 2.84, "PBEsol": 4.39, "rev-vdW-DF2": 3.81}}, "agreement_on_the_sign": {"binding per atom, against lone adatoms": "all 4 methods agree"}, "changes_of_form": ["The methods' values for the heaped cluster are of unlike magnetic states, whose atoms' moments sum to 11.8 μB in r²SCAN+rVV10, 9.9 μB in PBEsol, 9.9 μB in rev-vdW-DF2 and 2.0 μB in HSE06+D3(BJ)."], "forms_not_found": {"flat": "Of the flat structures that r²SCAN+rVV10 followed, 9 became heaped."}, "reacted_over_the_lowest_intact_in_r²SCAN+rVV10_eV": -0.89, "structures_in_r²SCAN+rVV10": {"surface_cell_ang": [[12.86, 0.0], [-2.05, 12.69]], "heaped": {"shape": "three-dimensional", "raised_atoms": 3, "distances_between_neighbours_ang": [2.31, 2.38, 2.49, 2.53, 2.54, 2.58, 2.61, 2.71, 2.86, 2.89, 2.9, 2.93, 2.98], "each_atom's_nearest_in_the_slab_ang": ["F 3.42", "O 1.97", "F 2.10", "Si 4.62", "F 2.32", "O 3.78"], "heights_over_the_clean_slab's_highest_atom_but_H_ang": [2.04, 0.47, 1.34, 3.16, 1.1, 2.21], "largest_move_of_a_slab_atom_but_H_ang": 1.49, "bader_charge_e": 1.06, "atoms'_Hirshfeld_moments_muB": [4.9, -1.9, 4.6, -4.7, 4.4, 4.6], "moment_of_the_cell_muB": 12.0, "highest_filled_and_lowest_empty_level_on_the_mesh_from_the_vacuum_eV": [-3.93, -3.36], "binding_within_the_cluster_lifted_off_and_frozen_eV": 7.44, "binding_of_that_frozen_cluster_to_the_slab_eV": 1.45, "distance_to_its_periodic_image_ang": 9.3, "atoms_from_its_middle_ang": ["Mn 1.92 0.94 0.32", "Mn -0.02 0.45 -1.25", "Mn -1.89 -0.93 -0.38", "Mn -0.06 -0.54 1.44", "Mn 0.90 -1.65 -0.62", "Mn -0.86 1.72 0.49"], "nearest_slab_atoms_ang": ["O 0.00 1.03 -3.13", "F -2.83 -1.06 -2.25", "Si -1.53 -0.01 -2.91", "F 2.07 -3.36 -1.68", "O 1.13 -2.11 -3.65", "Si 2.40 -2.97 -3.21", "Si 0.93 1.85 -4.14"]}, "reacted": {"shape": "three-dimensional", "distances_between_neighbours_ang": [2.26, 2.28, 2.34, 2.39, 2.4, 2.72, 2.73, 2.78, 2.82, 2.87, 2.93], "each_atom's_nearest_in_the_slab_ang": ["F 3.67", "Si 2.27", "F 2.37", "F 2.02", "Si 3.68", "F 2.02, O 2.18"], "heights_over_the_clean_slab's_highest_atom_but_H_ang": [2.66, 0.84, 1.08, 1.54, 2.47, 0.67], "slab_bonds_parted": {"F–Si": 1}, "largest_move_of_a_slab_atom_but_H_ang": 3.83, "bader_charge_e": 1.5, "atoms'_Hirshfeld_moments_muB": [-4.7, 0.6, -4.5, 4.5, -4.5, 4.4], "moment_of_the_cell_muB": -4.0, "highest_filled_and_lowest_empty_level_on_the_mesh_from_the_vacuum_eV": [-3.86, -2.92], "distance_to_its_periodic_image_ang": 8.7, "atoms_from_its_middle_ang": ["Mn -0.74 -1.50 1.12", "Mn -0.14 -0.15 -0.70", "Mn -2.39 0.08 -0.46", "Mn 1.89 -1.21 0.00", "Mn -0.33 1.40 0.93", "Mn 1.71 1.36 -0.88"], "nearest_slab_atoms_ang": ["F 3.27 0.08 -0.71", "O 1.12 1.93 -2.90", "Si -0.28 0.90 -2.71", "F -4.18 -0.23 -1.99", "F 3.22 -2.64 -1.52", "O -0.05 -0.12 -4.05", "Si 2.04 2.69 -3.98"]}}, "states_in_HSE06+D3(BJ)": {"heaped": {"moment_of_the_cell_muB": 2.0, "highest_filled_and_lowest_empty_level_on_the_mesh_from_the_vacuum_eV": [-4.06, -2.92]}, "clean slab": {"band_edges_from_the_vacuum_on_a_2x2_mesh_through_Gamma_eV": [-10.29, -2.06]}}, "lone_adatom": {"binding_against_the_free_atom_eV": {"r²SCAN+rVV10": 0.15, "PBEsol": 0.06, "rev-vdW-DF2": 0.14, "HSE06+D3(BJ)": 0.31}, "in_r²SCAN+rVV10": {"each_atom's_nearest_in_the_slab_ang": ["F 3.74"], "heights_over_the_clean_slab's_highest_atom_but_H_ang": [1.7], "largest_move_of_a_slab_atom_but_H_ang": 0.02, "bader_charge_e": 0.08, "atoms'_Hirshfeld_moments_muB": [5.0], "moment_of_the_cell_muB": 5.0, "highest_filled_and_lowest_empty_level_on_the_mesh_from_the_vacuum_eV": [-4.7, -2.9]}}, "free_atom's_unpaired_electrons": {"r²SCAN+rVV10": 5.0, "PBEsol": 5.0, "rev-vdW-DF2": 5.0, "HSE06+D3(BJ)": 5.0}, "clean_slab_in_r²SCAN+rVV10": {"band_edges_from_the_vacuum_on_a_2x2_mesh_through_Gamma_eV": [-9.39, -2.32]}, "other_runs": "Those of the lone adatom, the clean slab and the other references are in this pair's record of two atoms, and each smaller cluster's in its own.", "notes_on_the_results": {"doubts": ["With 2, 4, 5 and 6 Mn a reacted structure lies lower in r²SCAN+rVV10, so the intact ones that the energies use are only metastable."]}, "run_times": ["relaxations with a learned potential, and not DFT, 4 runs (110 atoms): 1 to 39 s each on one shared H100.", "search for a cluster's structures on the learned potential PET-MAD-S v1.6.0 (110 atoms): 1,041 s on 8 vCPUs (Intel Xeon).", "search for a cluster's structures on the learned potential PET-OMat-S v1.0.0 (110 atoms): 683 s on 8 vCPUs (Intel Xeon).", "r²SCAN+rVV10 points of a first look at a cluster (first steps chosen on PET-MAD-S v1.6.0, corrected to them), in the DFT code, 6 runs (110 atoms): 452 to 1,672 s each on 8 vCPUs (AMD EPYC, AMD EPYC 9755, Intel Xeon).", "r²SCAN+rVV10 points of a first look at a cluster (first steps chosen on PET-OMat-S v1.0.0, corrected to them), in the DFT code, 10 runs (110 atoms): 344 to 833 s each on 8 vCPUs (AMD EPYC, AMD EPYC 9755, Intel Xeon).", "r²SCAN+rVV10 points of a first look at a cluster, in the DFT code, 8 runs (110 atoms): 250 to 718 s each on 8 vCPUs (AMD EPYC, AMD EPYC 9755, Intel Xeon).", "r²SCAN+rVV10 points that relax a cluster (first steps chosen on PET-OMat-S v1.0.0, corrected to them), in the DFT code, 6 runs (110 atoms): 740 to 3,114 s each on 8 vCPUs (AMD EPYC, Intel Xeon).", "r²SCAN+rVV10 points that relax a cluster, in the DFT code, 5 runs (110 atoms): 352 to 1,177 s each on 8 vCPUs (AMD EPYC, AMD EPYC 9755, Intel Xeon).", "r²SCAN+rVV10 points that relax a cluster, with the search for lower states (first steps chosen on PET-OMat-S v1.0.0, corrected to them), in the DFT code, 2 runs (110 atoms): 2,300 to 3,318 s each on 16 vCPUs (Intel Xeon 6975P-C).", "r²SCAN+rVV10 points that relax a cluster, with the search for lower states, in the DFT code, 3 runs (110 atoms): 1,797 to 5,929 s each on 16 vCPUs (AMD EPYC 9755, Intel Xeon).", "PBEsol points that relax a cluster, with the search for lower states, in the DFT code (110 atoms): 1,329 s on 16 vCPUs (Intel Xeon).", "rev-vdW-DF2 points that relax a cluster, with the search for lower states, in the DFT code (110 atoms): 2,376 s on 16 vCPUs (Intel Xeon).", "HSE06+D3(BJ) single point of a cluster on its slab, with the search for lower states, in the DFT code (110 atoms): 5,902 s on 32 vCPUs (AMD EPYC).", "r²SCAN+rVV10 single points of a cluster lifted off its slab, with the search for lower states, in the DFT code (6 atoms): 375 s on 8 vCPUs (AMD EPYC)."]}